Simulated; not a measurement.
{"series": "Paramagnetic Os on a cation's site, where that cation's formal charge and the defect's charge add to +3, with S = 3/2", "what_changes": "the host or the site, and with them perhaps the atom that holds the spin", "about": "These values are gathered from the members' own records, and the series may have further members that aren't given here. A pair of members is compared in the methods that have both. The methods disagree on it if two put it in opposite orders, each by more than any stated margin, and it's otherwise too close to tell if one is within that margin. Signs are counted likewise. A percentage is null where the mean size is within the margin. Agreement between methods doesn't show that they're right.", "quantities": [{"quantity": "the isotropic hyperfine coupling of ¹⁸⁹Os, in MHz", "methods_and_checks": ["These are calculated by DFT in VASP, in HSE06, a dielectric-dependent PBE0, r²SCAN and PBEsol, all at HSE06's static structure, with no spin–orbit coupling. Even in the hybrids, a small isotropic part can be off by tens of per cent or more for that reason, as each record's tests on radicals show. Each cell has one k-point. For the same spin density a coupling goes as 1/S. Against measured couplings, HSE06's median error in size was 7% for nuclei other than transition-metal guests' own, which passed our check, and 39% for those, which missed it: d³ and d⁵ ions were too small, and the d⁷ and d⁸ ions of Co, Ni and Cu too large."], "members": [{"member": "Os_Ga(0) in crystalline InGaZnO₄, with Ga and Zn ordered in rows", "note": "the PAW file's error in its metal's a is large", "HSE06": -3.78, "DD-PBE0": -37.6}, {"member": "Os_Si(-1) in α-quartz SiO₂", "note": "the PAW file's error in its metal's a is large", "HSE06": -343.0, "DD-PBE0": -463.0, "PBEsol": -211.0}, {"member": "Os_Zn(+1) in wurtzite ZnO", "note": "another state is close; the PAW file's error in its metal's a is large. In PBEsol this coupling differs between the one k-point and a mesh by 16% of the larger.", "HSE06": 21.6, "DD-PBE0": -2.7, "PBEsol": 139.0}]}, {"quantity": "the net spin in the space that is nearer to the guest than to any other atom, in electrons", "methods_and_checks": ["These are calculated by DFT in VASP, in HSE06, a dielectric-dependent PBE0, r²SCAN and PBEsol, all at HSE06's static structure, with no spin–orbit coupling. Even in the hybrids, a small isotropic part can be off by tens of per cent or more for that reason, as each record's tests on radicals show. Each cell has one k-point. For the same spin density a coupling goes as 1/S. Against measured couplings, HSE06's median error in size was 7% for nuclei other than transition-metal guests' own, which passed our check, and 39% for those, which missed it: d³ and d⁵ ions were too small, and the d⁷ and d⁸ ions of Co, Ni and Cu too large."], "members": [{"member": "Os_Ga(0) in crystalline InGaZnO₄, with Ga and Zn ordered in rows", "note": "the PAW file's error in its metal's a is large", "HSE06": 2.204, "DD-PBE0": 2.203, "r²SCAN": 2.122, "PBEsol": 2.002}, {"member": "Os_Si(-1) in α-quartz SiO₂", "note": "the PAW file's error in its metal's a is large", "HSE06": 2.266, "DD-PBE0": 2.336, "r²SCAN": 2.202, "PBEsol": 2.117}, {"member": "Os_Zn(+1) in wurtzite ZnO", "note": "another state is close; the PAW file's error in its metal's a is large", "HSE06": 2.206, "DD-PBE0": 2.193, "r²SCAN": 2.105, "PBEsol": 1.961}], "agreement": {"margin": 0.02, "all methods": {"on_each_member's_sign": {"agree": 3, "disagree": 0}, "on_each_pair's_order": {"agree": 2, "disagree": 0, "too_close_to_tell": 1}}, "DD-PBE0 against HSE06": {"on_each_member's_sign": {"agree": 3, "disagree": 0}, "on_each_pair's_order": {"agree": 2, "disagree": 0, "too_close_to_tell": 1}, "mean_difference": 0.0187, "mean_absolute_difference_as_percent_of_the_mean_size": 1.3, "mean_absolute_difference_in_changes_between_members_as_percent_of_their_mean_size": 133.9}, "r²SCAN against HSE06": {"on_each_member's_sign": {"agree": 3, "disagree": 0}, "on_each_pair's_order": {"agree": 2, "disagree": 0, "too_close_to_tell": 1}, "mean_difference": -0.0823, "mean_absolute_difference_as_percent_of_the_mean_size": 3.7, "mean_absolute_difference_in_changes_between_members_as_percent_of_their_mean_size": 59.7}, "PBEsol against HSE06": {"on_each_member's_sign": {"agree": 3, "disagree": 0}, "on_each_pair's_order": {"agree": 2, "disagree": 0, "too_close_to_tell": 1}, "mean_difference": -0.199, "mean_absolute_difference_as_percent_of_the_mean_size": 8.9, "mean_absolute_difference_in_changes_between_members_as_percent_of_their_mean_size": 154.8}}}]}